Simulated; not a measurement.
{"series": "Thermal ALD on Rh(211) from Rh(EtCp)(chd)", "what_changes": "the co-reactant", "about": "These values are gathered from the members' own records, and the series may have further members that aren't given here. A pair of members is compared in the methods that have both. The methods disagree on it if two put it in opposite orders, each by more than any stated margin, and it's otherwise too close to tell if one is within that margin. Signs are counted likewise. A percentage is null where the mean size is within the margin. Agreement between methods doesn't show that they're right.", "quantities": [{"quantity": "the lowest temperature at which the film grows, limited or not, in K", "methods_and_checks": ["Our own mean-field simulations of thermal ALD on one face of the film, every 25 °C from 50 to 650 °C, with rate constants from plane-wave DFT: rev-vdW-DF2's structures and vibrations, and each functional's single points. Doses are 10 Pa of the precursor for 2 s and 100 Pa of each co-reactant for 10 s. optB88-vdW is close kin to rev-vdW-DF2, and RPBE has no dispersion, which can give a molecule a false barrier to landing. The model has only the film's own surface and buries free carbon only where a quantity says so, so it can miss the decomposition that ends a real window. It assumes that by-products never return, so that an uphill cycle can run, that a dose of Si or B limits itself, and that just one layer of a compound film can react in a cycle, and mixes freely. It also assumes that H and a co-reactant's own species don't crowd the precursor's, though in DFT's layers they do. Many windows rest on that, so a note gives rev-vdW-DF2's value with shared crowding where it differs. Each cycle has its own list of steps, whose choice can change a carbon-bearing precursor's growth hundreds of times, and decide whether there is any. A full layer can jam, since a step's products need their whole size in it, which can give a false lack of growth. Growth can be very sensitive to those sizes: making one residue 7% smaller cut one cycle's a hundredfold, and giving fragments that differ only in H their own sizes, in place of one, moved some onsets by over 200 K, in several functionals alike. Growth counts as the film's where it's near its composition, the precursor doesn't go on depositing with its residues, and no one foreign solid stays favoured, with over one atom a nm² of its foreign elements on the face, through all the doses (in unlimited growth, the precursor's) of the last cycle, or of most of the last ones where they swing. One usually is after some dose, so a real film may be impure. Growth doesn't count as self-limited where a longer dose of the precursor, or of a co-reactant with Al or Zn, was found to raise the deposit steeply, to several layers. All four functionals put every checked deposition from a halide, a carbonyl or RuO4 too far uphill, by about half of its enthalpy's mean size, so a lack of growth, or etching, may be false even where they agree. This model missed our pass mark against published processes (70% of each outcome right, and temperatures within 50 K, better than guessing their median and 75% in order). So did an earlier version, whose cases guided its changes. It ran at its own doses, on flat faces, and is fitted to no case, but wasn't built blind to any. Growth counted, self-limited or not, at any temperature that the paper tried, unless one foreign solid stayed favoured. The figures are rev-vdW-DF2's. Its new cases are too few for a pass. Of 6 processes that grew the metal, it grew it in 3, but all of those are just old cases with one more dose. In 6 that grew an oxide or a nitride, it grew no metal, but nothing else either. For 7 precursors, its temperatures of decomposition were a mean 219 K from the published ones (42% of the absolute temperature; +162 K with its sign), or 120 K (23%; +40 K) if their carbon can become graphite, against 85 K for guessing their median. Many of the published ones are only upper bounds, and one is disputed. On the old cases, which are no test of the changes, it grew the metal in 19 of the 24 that did (RPBE in 4, and rev-vdW-DF2 in 2 if every adsorbate crowds every other), and wrongly in 3 of the 11 that didn't. It was off by 78 K (16%; +58 K) in 18 lowest reported temperatures of growth, against 47 K for guessing, and by 267 K (50%; +255 K) in 8 of decomposition, or 126 K (24%; +37 K) with graphite, against 86 K. Temperatures outside 50 to 650 °C count as those ends, and without graphite 9 of the 15 precursors didn't decompose below 650 °C. Most of the processes that grew the metal burn the ligands of Ru, Rh or Ir, and none confirms the model's growth from a chloride, or of a silicide or an aluminide. The model also missed our pass mark on published processes for Co, Cu, Ni, Pt, W and four nitrides, with no silicide or aluminide among them. They were listed beforehand, but the model was then changed after runs on closely related cycles, and a few weren't calculated. In rev-vdW-DF2 it grew the metal in 13 of 15 that did (7 if every adsorbate crowds every other, and 4 in RPBE), though two of those were only a Cu precursor's own decomposition. The count stayed at 13 until more of nitrogen's steps were added, which made it 14, but that came after these results had been seen, so the gain is no test. It grew the metal in just 2 of 12 more that had been set aside as poorer tests. It grew a conducting nitride in 2 of 10 that did, and only from 450 °C. Of 28 that gave an oxide, another nitride or nothing, it wrongly grew the conductor in 11 (4 with that crowding), and nothing in 14. With O₂ or O₃ as the only co-reactant, all 12 processes of Co, Cu, Ni and W really gave oxides, but it gave the metal in 7. It was off by a mean 122 K (23% of the absolute temperature; +89 K with its sign) in 11 lowest reported temperatures of growth, most of all on the nitrides, against 79 K for guessing their median. In 11 temperatures of decomposition, many only bounds and none on Cu or Ni, it was off by 264 K (51%; +264 K), or 135 K (26%; +84 K) with graphite, against 66 K. Those figures count as 650 °C the 2 that didn't grow below that, and the 7 that didn't decompose (1 with graphite)."], "members": [{"member": "CH3OH", "note": "None up to 923 K in rev-vdW-DF2, r²SCAN+rVV10 and optB88-vdW. Perhaps lower in RPBE. The cycles already deposit from 898 K in optB88-vdW (solid C), and only the favouring of that solid keeps this from counting. How much of it would form wasn't calculated. In the model all sites are alike, and each fragment and top has the best place that was found, so on this face every site can act as the step's edge, and the terraces have no paths of their own. As the precursor lands, a ligand already lets go of much of its hold on the metal, so its binding includes that, and its first barriers aren't those of the whole molecule. Whether a search finds such a form is partly chance, and can make similar precursors' binding differ by over 2 eV. The precursor's carbon has no sink in the model's main runs, so any that stays shuts the face, and limits the growth by assumption. A lack of deposition by the precursor alone, or a window's upper end, is therefore no sign that it's stable. In the other limit, if its carbon can also become graphite with no barrier, which may be too easy, the precursor alone first goes on depositing at 275 °C in rev-vdW-DF2. Only bare C atoms and chains become graphite, so any other fragments can jam the face, and delay that by over 100 K. Growth counts as self-limited at 425 to 650 °C in RPBE, though it's unlimited at a lower temperature. Only thresholds tell the two apart, so it may still rise in step with the dose. ", "RPBE": 323.0}, {"member": "H2", "note": "Perhaps lower in RPBE. With shared crowding, none. The cycles already deposit from 573 K in rev-vdW-DF2 (solid C) and 573 K in optB88-vdW (solid C), and only the favouring of that solid keeps this from counting. How much of it would form wasn't calculated. At 375 °C rev-vdW-DF2 favours solid C after Rh(EtCp)(chd), by 0.69 eV an atom. The model keeps such atoms on top, for another dose to remove, so a real film may be less pure, or that solid. At 100 and 450 to 650 °C in RPBE the deposit rises in step with the precursor's dose, though the precursor alone deposits almost nothing. That run has only the shared steps, and may crowd the precursor's own O, N or Si differently, so either result may be false. In the model all sites are alike, and each fragment and top has the best place that was found, so on this face every site can act as the step's edge, and the terraces have no paths of their own. As the precursor lands, a ligand already lets go of much of its hold on the metal, so its binding includes that, and its first barriers aren't those of the whole molecule. Whether a search finds such a form is partly chance, and can make similar precursors' binding differ by over 2 eV. The precursor's carbon has no sink in the model's main runs, so any that stays shuts the face, and limits the growth by assumption. A lack of deposition by the precursor alone, or a window's upper end, is therefore no sign that it's stable. In the other limit, if its carbon can also become graphite with no barrier, which may be too easy, the precursor alone first goes on depositing at 275 °C in rev-vdW-DF2. Only bare C atoms and chains become graphite, so any other fragments can jam the face, and delay that by over 100 K. Growth counts as self-limited at 150 to 175 °C in RPBE, though it's unlimited at a lower temperature. Only thresholds tell the two apart, so it may still rise in step with the dose. At 300 °C in rev-vdW-DF2 the cycles don't settle, but swing, and their mean is given. Such swings need the model's uniform layer, and may not be real.", "rev-vdW-DF2": 598.0, "r²SCAN+rVV10": 598.0, "optB88-vdW": 598.0, "RPBE": 323.0}, {"member": "H2O", "note": "Perhaps lower in RPBE. With shared crowding, 898 K. At 325 °C rev-vdW-DF2 favours solid C after Rh(EtCp)(chd), by 0.74 eV an atom. The model keeps such atoms on top, for another dose to remove, so a real film may be less pure, or that solid. At 175 and 450 to 650 °C in RPBE the deposit rises in step with the precursor's dose, though the precursor alone deposits almost nothing. That run has only the shared steps, and may crowd the precursor's own O, N or Si differently, so either result may be false. In the model all sites are alike, and each fragment and top has the best place that was found, so on this face every site can act as the step's edge, and the terraces have no paths of their own. As the precursor lands, a ligand already lets go of much of its hold on the metal, so its binding includes that, and its first barriers aren't those of the whole molecule. Whether a search finds such a form is partly chance, and can make similar precursors' binding differ by over 2 eV. The precursor's carbon has no sink in the model's main runs, so any that stays shuts the face, and limits the growth by assumption. A lack of deposition by the precursor alone, or a window's upper end, is therefore no sign that it's stable. In the other limit, if its carbon can also become graphite with no barrier, which may be too easy, the precursor alone first goes on depositing at 275 °C in rev-vdW-DF2. Only bare C atoms and chains become graphite, so any other fragments can jam the face, and delay that by over 100 K. Growth counts as self-limited at 150 °C in RPBE, though it's unlimited at a lower temperature. Only thresholds tell the two apart, so it may still rise in step with the dose. ", "rev-vdW-DF2": 498.0, "r²SCAN+rVV10": 523.0, "optB88-vdW": 523.0, "RPBE": 323.0}, {"member": "HCOOH", "note": "Perhaps lower in RPBE. With shared crowding, 598 K. The cycles already deposit from 598 K in rev-vdW-DF2 (solid C), 623 K in r²SCAN+rVV10 (solid C) and 598 K in optB88-vdW (solid C), and only the favouring of that solid keeps this from counting. How much of it would form wasn't calculated. At 400 °C rev-vdW-DF2 favours solid C after Rh(EtCp)(chd), by 0.69 eV an atom. The model keeps such atoms on top, for another dose to remove, so a real film may be less pure, or that solid. At 450 to 650 °C in RPBE the deposit rises in step with the precursor's dose, though the precursor alone deposits almost nothing. That run has only the shared steps, and may crowd the precursor's own O, N or Si differently, so either result may be false. In the model all sites are alike, and each fragment and top has the best place that was found, so on this face every site can act as the step's edge, and the terraces have no paths of their own. As the precursor lands, a ligand already lets go of much of its hold on the metal, so its binding includes that, and its first barriers aren't those of the whole molecule. Whether a search finds such a form is partly chance, and can make similar precursors' binding differ by over 2 eV. The precursor's carbon has no sink in the model's main runs, so any that stays shuts the face, and limits the growth by assumption. A lack of deposition by the precursor alone, or a window's upper end, is therefore no sign that it's stable. In the other limit, if its carbon can also become graphite with no barrier, which may be too easy, the precursor alone first goes on depositing at 275 °C in rev-vdW-DF2. Only bare C atoms and chains become graphite, so any other fragments can jam the face, and delay that by over 100 K. Growth counts as self-limited at 175 °C in RPBE, though it's unlimited at a lower temperature. Only thresholds tell the two apart, so it may still rise in step with the dose. At 275 °C in RPBE the cycles don't settle, but swing, and their mean is given. Such swings need the model's uniform layer, and may not be real.", "rev-vdW-DF2": 648.0, "r²SCAN+rVV10": 673.0, "optB88-vdW": 623.0, "RPBE": 323.0}, {"member": "N2H4", "note": "Perhaps lower in RPBE. With shared crowding, 698 K. The cycles already deposit from 598 K in rev-vdW-DF2 (solid C), 623 K in r²SCAN+rVV10 (solid C) and 573 K in optB88-vdW (solid C), and only the favouring of that solid keeps this from counting. How much of it would form wasn't calculated. At 375 °C rev-vdW-DF2 favours solid C after Rh(EtCp)(chd), by 0.70 eV an atom. The model keeps such atoms on top, for another dose to remove, so a real film may be less pure, or that solid. At 450 to 650 °C in RPBE the deposit rises in step with the precursor's dose, though the precursor alone deposits almost nothing. That run has only the shared steps, and may crowd the precursor's own O, N or Si differently, so either result may be false. In the model all sites are alike, and each fragment and top has the best place that was found, so on this face every site can act as the step's edge, and the terraces have no paths of their own. As the precursor lands, a ligand already lets go of much of its hold on the metal, so its binding includes that, and its first barriers aren't those of the whole molecule. Whether a search finds such a form is partly chance, and can make similar precursors' binding differ by over 2 eV. The precursor's carbon has no sink in the model's main runs, so any that stays shuts the face, and limits the growth by assumption. A lack of deposition by the precursor alone, or a window's upper end, is therefore no sign that it's stable. In the other limit, if its carbon can also become graphite with no barrier, which may be too easy, the precursor alone first goes on depositing at 275 °C in rev-vdW-DF2. Only bare C atoms and chains become graphite, so any other fragments can jam the face, and delay that by over 100 K. Growth counts as self-limited at 175 °C in RPBE, though it's unlimited at a lower temperature. Only thresholds tell the two apart, so it may still rise in step with the dose. ", "rev-vdW-DF2": 623.0, "r²SCAN+rVV10": 648.0, "optB88-vdW": 623.0, "RPBE": 323.0}, {"member": "NH3", "note": "Perhaps lower in RPBE. With shared crowding, none. The cycles already deposit from 598 K in rev-vdW-DF2 (solid C), 648 K in r²SCAN+rVV10 (solid C) and 598 K in optB88-vdW (solid C), and only the favouring of that solid keeps this from counting. How much of it would form wasn't calculated. At 400 °C rev-vdW-DF2 favours solid C after Rh(EtCp)(chd), by 0.70 eV an atom. The model keeps such atoms on top, for another dose to remove, so a real film may be less pure, or that solid. At 450 to 650 °C in RPBE the deposit rises in step with the precursor's dose, though the precursor alone deposits almost nothing. That run has only the shared steps, and may crowd the precursor's own O, N or Si differently, so either result may be false. In the model all sites are alike, and each fragment and top has the best place that was found, so on this face every site can act as the step's edge, and the terraces have no paths of their own. As the precursor lands, a ligand already lets go of much of its hold on the metal, so its binding includes that, and its first barriers aren't those of the whole molecule. Whether a search finds such a form is partly chance, and can make similar precursors' binding differ by over 2 eV. The precursor's carbon has no sink in the model's main runs, so any that stays shuts the face, and limits the growth by assumption. A lack of deposition by the precursor alone, or a window's upper end, is therefore no sign that it's stable. In the other limit, if its carbon can also become graphite with no barrier, which may be too easy, the precursor alone first goes on depositing at 275 °C in rev-vdW-DF2. Only bare C atoms and chains become graphite, so any other fragments can jam the face, and delay that by over 100 K. Growth counts as self-limited at 175 °C in RPBE, though it's unlimited at a lower temperature. Only thresholds tell the two apart, so it may still rise in step with the dose. At 300 °C in rev-vdW-DF2; 375 °C in r²SCAN+rVV10 the cycles don't settle, but swing, and their mean is given. Such swings need the model's uniform layer, and may not be real.", "rev-vdW-DF2": 648.0, "r²SCAN+rVV10": 698.0, "optB88-vdW": 648.0, "RPBE": 323.0}, {"member": "O2", "note": "With shared crowding, 623 K. The cycles already deposit from 323 K in RPBE (solid C), and only the favouring of that solid keeps this from counting. How much of it would form wasn't calculated. At 275 °C rev-vdW-DF2 favours solid C after Rh(EtCp)(chd), by 0.60 eV an atom; and RhO2 after O2, by 0.46 eV an atom. The model keeps such atoms on top, for another dose to remove, so a real film may be less pure, or that solid. At 100 to 175 °C in RPBE the deposit rises in step with the precursor's dose, though the precursor alone deposits almost nothing. That run has only the shared steps, and may crowd the precursor's own O, N or Si differently, so either result may be false. In the model all sites are alike, and each fragment and top has the best place that was found, so on this face every site can act as the step's edge, and the terraces have no paths of their own. As the precursor lands, a ligand already lets go of much of its hold on the metal, so its binding includes that, and its first barriers aren't those of the whole molecule. Whether a search finds such a form is partly chance, and can make similar precursors' binding differ by over 2 eV. The precursor's carbon has no sink in the model's main runs, so any that stays shuts the face, and limits the growth by assumption. A lack of deposition by the precursor alone, or a window's upper end, is therefore no sign that it's stable. In the other limit, if its carbon can also become graphite with no barrier, which may be too easy, the precursor alone first goes on depositing at 275 °C in rev-vdW-DF2. Only bare C atoms and chains become graphite, so any other fragments can jam the face, and delay that by over 100 K. RhO2 leaves as fast as its vapour pressure in the model allows at 350 to 425 °C in RPBE. That rate is an upper bound, and the pressure can be several powers of ten off, so any etching, onset or end of growth there is unsure. At 150 °C in rev-vdW-DF2 the cycles don't settle, but swing, and their mean is given. Such swings need the model's uniform layer, and may not be real. In rev-vdW-DF2 at 50 to 75, 150 and 325 to 650 °C the cycles leave over 1.5 units of adsorbed oxide on each nm². It's crowded by its footprint, a rough rule on which the growth can depend strongly. Near or below the simulated amounts of O*, DFT's layers rebuild the face or react, so their saturation is unsure, and a real face may go on reacting.", "rev-vdW-DF2": 423.0, "r²SCAN+rVV10": 473.0, "optB88-vdW": 448.0, "RPBE": 373.0}, {"member": "O2 and then H2", "note": "With shared crowding, 523 K. The cycles already deposit from 323 K in RPBE (solid C), and only the favouring of that solid keeps this from counting. How much of it would form wasn't calculated. At 275 °C rev-vdW-DF2 favours solid C after Rh(EtCp)(chd), by 0.80 eV an atom; and RhO2 after O2, by 0.46 eV an atom. The model keeps such atoms on top, for another dose to remove, so a real film may be less pure, or that solid. At 100 to 175 °C in RPBE the deposit rises in step with the precursor's dose, though the precursor alone deposits almost nothing. That run has only the shared steps, and may crowd the precursor's own O, N or Si differently, so either result may be false. In the model all sites are alike, and each fragment and top has the best place that was found, so on this face every site can act as the step's edge, and the terraces have no paths of their own. As the precursor lands, a ligand already lets go of much of its hold on the metal, so its binding includes that, and its first barriers aren't those of the whole molecule. Whether a search finds such a form is partly chance, and can make similar precursors' binding differ by over 2 eV. The precursor's carbon has no sink in the model's main runs, so any that stays shuts the face, and limits the growth by assumption. A lack of deposition by the precursor alone, or a window's upper end, is therefore no sign that it's stable. In the other limit, if its carbon can also become graphite with no barrier, which may be too easy, the precursor alone first goes on depositing at 275 °C in rev-vdW-DF2. Only bare C atoms and chains become graphite, so any other fragments can jam the face, and delay that by over 100 K. RhO2 leaves as fast as its vapour pressure in the model allows at 350 to 425 °C in RPBE. That rate is an upper bound, and the pressure can be several powers of ten off, so any etching, onset or end of growth there is unsure. At 150 °C in rev-vdW-DF2; 175 °C in optB88-vdW; 50 °C in RPBE the cycles don't settle, but swing, and their mean is given. Such swings need the model's uniform layer, and may not be real. Up to 400 °C the film is etched as RhO2 in only some functionals (400 °C in RPBE), so that may be their error. At 400 °C that gas's vapour pressure is about 1e-16 Pa in rev-vdW-DF2, 1e-21 Pa in r²SCAN+rVV10, 1e-17 Pa in optB88-vdW and 1e-4 Pa in RPBE. Near or below the simulated amounts of O*, DFT's layers rebuild the face or react, so their saturation is unsure, and a real face may go on reacting.", "rev-vdW-DF2": 423.0, "r²SCAN+rVV10": 448.0, "optB88-vdW": 448.0, "RPBE": 373.0}, {"member": "O3", "note": "With shared crowding, 673 K. At 275 °C rev-vdW-DF2 favours solid C after Rh(EtCp)(chd), by 0.60 eV an atom; and RhO2 after O3, by 1.03 eV an atom. The model keeps such atoms on top, for another dose to remove, so a real film may be less pure, or that solid. At 125 to 175 °C in RPBE the deposit rises in step with the precursor's dose, though the precursor alone deposits almost nothing. That run has only the shared steps, and may crowd the precursor's own O, N or Si differently, so either result may be false. In the model all sites are alike, and each fragment and top has the best place that was found, so on this face every site can act as the step's edge, and the terraces have no paths of their own. As the precursor lands, a ligand already lets go of much of its hold on the metal, so its binding includes that, and its first barriers aren't those of the whole molecule. Whether a search finds such a form is partly chance, and can make similar precursors' binding differ by over 2 eV. The precursor's carbon has no sink in the model's main runs, so any that stays shuts the face, and limits the growth by assumption. A lack of deposition by the precursor alone, or a window's upper end, is therefore no sign that it's stable. In the other limit, if its carbon can also become graphite with no barrier, which may be too easy, the precursor alone first goes on depositing at 275 °C in rev-vdW-DF2. Only bare C atoms and chains become graphite, so any other fragments can jam the face, and delay that by over 100 K. RhO2 leaves as fast as its vapour pressure in the model allows at 375 to 650 °C in RPBE. That rate is an upper bound, and the pressure can be several powers of ten off, so any etching, onset or end of growth there is unsure. At 150 °C in rev-vdW-DF2; 175 °C in optB88-vdW the cycles don't settle, but swing, and their mean is given. Such swings need the model's uniform layer, and may not be real. Up to 400 °C the film is etched as RhO2 in only some functionals (400 °C in RPBE), so that may be their error. At 400 °C that gas's vapour pressure is about 1e-16 Pa in rev-vdW-DF2, 1e-21 Pa in r²SCAN+rVV10, 1e-17 Pa in optB88-vdW and 1e-4 Pa in RPBE. In rev-vdW-DF2 at 50 to 250 and 325 to 650 °C the cycles leave over 1.5 units of adsorbed oxide on each nm². It's crowded by its footprint, a rough rule on which the growth can depend strongly. Near or below the simulated amounts of O*, DFT's layers rebuild the face or react, so their saturation is unsure, and a real face may go on reacting.", "rev-vdW-DF2": 423.0, "r²SCAN+rVV10": 473.0, "optB88-vdW": 448.0, "RPBE": 398.0}, {"member": "O3 and then H2", "note": "With shared crowding, 573 K. The cycles already deposit from 323 K in RPBE (solid C), and only the favouring of that solid keeps this from counting. How much of it would form wasn't calculated. At 275 °C rev-vdW-DF2 favours solid C after Rh(EtCp)(chd), by 0.80 eV an atom; and RhO2 after O3, by 1.03 eV an atom. The model keeps such atoms on top, for another dose to remove, so a real film may be less pure, or that solid. At 100 °C in RPBE the deposit rises in step with the precursor's dose, though the precursor alone deposits almost nothing. That run has only the shared steps, and may crowd the precursor's own O, N or Si differently, so either result may be false. In the model all sites are alike, and each fragment and top has the best place that was found, so on this face every site can act as the step's edge, and the terraces have no paths of their own. As the precursor lands, a ligand already lets go of much of its hold on the metal, so its binding includes that, and its first barriers aren't those of the whole molecule. Whether a search finds such a form is partly chance, and can make similar precursors' binding differ by over 2 eV. The precursor's carbon has no sink in the model's main runs, so any that stays shuts the face, and limits the growth by assumption. A lack of deposition by the precursor alone, or a window's upper end, is therefore no sign that it's stable. In the other limit, if its carbon can also become graphite with no barrier, which may be too easy, the precursor alone first goes on depositing at 275 °C in rev-vdW-DF2. Only bare C atoms and chains become graphite, so any other fragments can jam the face, and delay that by over 100 K. RhO2 leaves as fast as its vapour pressure in the model allows at 375 to 650 °C in RPBE. That rate is an upper bound, and the pressure can be several powers of ten off, so any etching, onset or end of growth there is unsure. Growth counts as self-limited at 150 to 175 °C in RPBE, though it's unlimited at a lower temperature. Only thresholds tell the two apart, so it may still rise in step with the dose. At 150 °C in rev-vdW-DF2; 175 °C in r²SCAN+rVV10; 175 °C in optB88-vdW the cycles don't settle, but swing, and their mean is given. Such swings need the model's uniform layer, and may not be real. Up to 400 °C the film is etched as RhO2 in only some functionals (400 °C in RPBE), so that may be their error. At 400 °C that gas's vapour pressure is about 1e-16 Pa in rev-vdW-DF2, 1e-21 Pa in r²SCAN+rVV10, 1e-17 Pa in optB88-vdW and 1e-4 Pa in RPBE. Near or below the simulated amounts of O*, DFT's layers rebuild the face or react, so their saturation is unsure, and a real face may go on reacting.", "rev-vdW-DF2": 423.0, "r²SCAN+rVV10": 448.0, "optB88-vdW": 448.0, "RPBE": 373.0}], "agreement": {"margin": 25.0, "all methods but RPBE": {"on_each_member's_sign": {"agree": 9, "disagree": 0}, "on_each_pair's_order": {"agree": 25, "disagree": 0, "too_close_to_tell": 11}}, "all methods": {"on_each_member's_sign": {"agree": 9, "disagree": 0}, "on_each_pair's_order": {"agree": 0, "disagree": 20, "too_close_to_tell": 16}}, "r²SCAN+rVV10 against rev-vdW-DF2": {"on_each_member's_sign": {"agree": 9, "disagree": 0}, "on_each_pair's_order": {"agree": 26, "disagree": 0, "too_close_to_tell": 10}, "mean_difference": 30.6, "mean_absolute_difference_as_percent_of_the_mean_size": 5.8, "mean_absolute_difference_in_changes_between_members_as_percent_of_their_mean_size": 15.1}, "optB88-vdW against rev-vdW-DF2": {"on_each_member's_sign": {"agree": 9, "disagree": 0}, "on_each_pair's_order": {"agree": 25, "disagree": 0, "too_close_to_tell": 11}, "mean_difference": 11.1, "mean_absolute_difference_as_percent_of_the_mean_size": 3.2, "mean_absolute_difference_in_changes_between_members_as_percent_of_their_mean_size": 16.3}, "RPBE against rev-vdW-DF2": {"on_each_member's_sign": {"agree": 9, "disagree": 0}, "on_each_pair's_order": {"agree": 0, "disagree": 20, "too_close_to_tell": 16}, "mean_difference": -175.0, "mean_absolute_difference_as_percent_of_the_mean_size": 33.5, "mean_absolute_difference_in_changes_between_members_as_percent_of_their_mean_size": 127.9}}}, {"quantity": "the width of the film's window of self-limited growth up to 400 °C, in K (25 for each temperature in it)", "methods_and_checks": ["Our own mean-field simulations of thermal ALD on one face of the film, every 25 °C from 50 to 650 °C, with rate constants from plane-wave DFT: rev-vdW-DF2's structures and vibrations, and each functional's single points. Doses are 10 Pa of the precursor for 2 s and 100 Pa of each co-reactant for 10 s. optB88-vdW is close kin to rev-vdW-DF2, and RPBE has no dispersion, which can give a molecule a false barrier to landing. The model has only the film's own surface and buries free carbon only where a quantity says so, so it can miss the decomposition that ends a real window. It assumes that by-products never return, so that an uphill cycle can run, that a dose of Si or B limits itself, and that just one layer of a compound film can react in a cycle, and mixes freely. It also assumes that H and a co-reactant's own species don't crowd the precursor's, though in DFT's layers they do. Many windows rest on that, so a note gives rev-vdW-DF2's value with shared crowding where it differs. Each cycle has its own list of steps, whose choice can change a carbon-bearing precursor's growth hundreds of times, and decide whether there is any. A full layer can jam, since a step's products need their whole size in it, which can give a false lack of growth. Growth can be very sensitive to those sizes: making one residue 7% smaller cut one cycle's a hundredfold, and giving fragments that differ only in H their own sizes, in place of one, moved some onsets by over 200 K, in several functionals alike. Growth counts as the film's where it's near its composition, the precursor doesn't go on depositing with its residues, and no one foreign solid stays favoured, with over one atom a nm² of its foreign elements on the face, through all the doses (in unlimited growth, the precursor's) of the last cycle, or of most of the last ones where they swing. One usually is after some dose, so a real film may be impure. Growth doesn't count as self-limited where a longer dose of the precursor, or of a co-reactant with Al or Zn, was found to raise the deposit steeply, to several layers. All four functionals put every checked deposition from a halide, a carbonyl or RuO4 too far uphill, by about half of its enthalpy's mean size, so a lack of growth, or etching, may be false even where they agree. This model missed our pass mark against published processes (70% of each outcome right, and temperatures within 50 K, better than guessing their median and 75% in order). So did an earlier version, whose cases guided its changes. It ran at its own doses, on flat faces, and is fitted to no case, but wasn't built blind to any. Growth counted, self-limited or not, at any temperature that the paper tried, unless one foreign solid stayed favoured. The figures are rev-vdW-DF2's. Its new cases are too few for a pass. Of 6 processes that grew the metal, it grew it in 3, but all of those are just old cases with one more dose. In 6 that grew an oxide or a nitride, it grew no metal, but nothing else either. For 7 precursors, its temperatures of decomposition were a mean 219 K from the published ones (42% of the absolute temperature; +162 K with its sign), or 120 K (23%; +40 K) if their carbon can become graphite, against 85 K for guessing their median. Many of the published ones are only upper bounds, and one is disputed. On the old cases, which are no test of the changes, it grew the metal in 19 of the 24 that did (RPBE in 4, and rev-vdW-DF2 in 2 if every adsorbate crowds every other), and wrongly in 3 of the 11 that didn't. It was off by 78 K (16%; +58 K) in 18 lowest reported temperatures of growth, against 47 K for guessing, and by 267 K (50%; +255 K) in 8 of decomposition, or 126 K (24%; +37 K) with graphite, against 86 K. Temperatures outside 50 to 650 °C count as those ends, and without graphite 9 of the 15 precursors didn't decompose below 650 °C. Most of the processes that grew the metal burn the ligands of Ru, Rh or Ir, and none confirms the model's growth from a chloride, or of a silicide or an aluminide. The model also missed our pass mark on published processes for Co, Cu, Ni, Pt, W and four nitrides, with no silicide or aluminide among them. They were listed beforehand, but the model was then changed after runs on closely related cycles, and a few weren't calculated. In rev-vdW-DF2 it grew the metal in 13 of 15 that did (7 if every adsorbate crowds every other, and 4 in RPBE), though two of those were only a Cu precursor's own decomposition. The count stayed at 13 until more of nitrogen's steps were added, which made it 14, but that came after these results had been seen, so the gain is no test. It grew the metal in just 2 of 12 more that had been set aside as poorer tests. It grew a conducting nitride in 2 of 10 that did, and only from 450 °C. Of 28 that gave an oxide, another nitride or nothing, it wrongly grew the conductor in 11 (4 with that crowding), and nothing in 14. With O₂ or O₃ as the only co-reactant, all 12 processes of Co, Cu, Ni and W really gave oxides, but it gave the metal in 7. It was off by a mean 122 K (23% of the absolute temperature; +89 K with its sign) in 11 lowest reported temperatures of growth, most of all on the nitrides, against 79 K for guessing their median. In 11 temperatures of decomposition, many only bounds and none on Cu or Ni, it was off by 264 K (51%; +264 K), or 135 K (26%; +84 K) with graphite, against 66 K. Those figures count as 650 °C the 2 that didn't grow below that, and the 7 that didn't decompose (1 with graphite)."], "members": [{"member": "CH3OH", "note": "In the model all sites are alike, and each fragment and top has the best place that was found, so on this face every site can act as the step's edge, and the terraces have no paths of their own. As the precursor lands, a ligand already lets go of much of its hold on the metal, so its binding includes that, and its first barriers aren't those of the whole molecule. Whether a search finds such a form is partly chance, and can make similar precursors' binding differ by over 2 eV. The precursor's carbon has no sink in the model's main runs, so any that stays shuts the face, and limits the growth by assumption. A lack of deposition by the precursor alone, or a window's upper end, is therefore no sign that it's stable. In the other limit, if its carbon can also become graphite with no barrier, which may be too easy, the precursor alone first goes on depositing at 275 °C in rev-vdW-DF2. Only bare C atoms and chains become graphite, so any other fragments can jam the face, and delay that by over 100 K. Growth counts as self-limited at 425 to 650 °C in RPBE, though it's unlimited at a lower temperature. Only thresholds tell the two apart, so it may still rise in step with the dose. ", "rev-vdW-DF2": 0.0, "r²SCAN+rVV10": 0.0, "optB88-vdW": 0.0, "RPBE": 0.0}, {"member": "H2", "note": "With shared crowding, 0 K. The precursor's own deposition leaves 0 K of rev-vdW-DF2's window if its carbon can also become graphite with no barrier. At 375 °C rev-vdW-DF2 favours solid C after Rh(EtCp)(chd), by 0.69 eV an atom. The model keeps such atoms on top, for another dose to remove, so a real film may be less pure, or that solid. At 100 and 450 to 650 °C in RPBE the deposit rises in step with the precursor's dose, though the precursor alone deposits almost nothing. That run has only the shared steps, and may crowd the precursor's own O, N or Si differently, so either result may be false. In the model all sites are alike, and each fragment and top has the best place that was found, so on this face every site can act as the step's edge, and the terraces have no paths of their own. As the precursor lands, a ligand already lets go of much of its hold on the metal, so its binding includes that, and its first barriers aren't those of the whole molecule. Whether a search finds such a form is partly chance, and can make similar precursors' binding differ by over 2 eV. The precursor's carbon has no sink in the model's main runs, so any that stays shuts the face, and limits the growth by assumption. A lack of deposition by the precursor alone, or a window's upper end, is therefore no sign that it's stable. In the other limit, if its carbon can also become graphite with no barrier, which may be too easy, the precursor alone first goes on depositing at 275 °C in rev-vdW-DF2. Only bare C atoms and chains become graphite, so any other fragments can jam the face, and delay that by over 100 K. Growth counts as self-limited at 150 to 175 °C in RPBE, though it's unlimited at a lower temperature. Only thresholds tell the two apart, so it may still rise in step with the dose. At 300 °C in rev-vdW-DF2 the cycles don't settle, but swing, and their mean is given. Such swings need the model's uniform layer, and may not be real.", "rev-vdW-DF2": 100.0, "r²SCAN+rVV10": 100.0, "optB88-vdW": 100.0, "RPBE": 50.0}, {"member": "H2O", "note": "With shared crowding, 0 K. The precursor's own deposition leaves 50 K of rev-vdW-DF2's window if its carbon can also become graphite with no barrier. At 325 °C rev-vdW-DF2 favours solid C after Rh(EtCp)(chd), by 0.74 eV an atom. The model keeps such atoms on top, for another dose to remove, so a real film may be less pure, or that solid. At 175 and 450 to 650 °C in RPBE the deposit rises in step with the precursor's dose, though the precursor alone deposits almost nothing. That run has only the shared steps, and may crowd the precursor's own O, N or Si differently, so either result may be false. In the model all sites are alike, and each fragment and top has the best place that was found, so on this face every site can act as the step's edge, and the terraces have no paths of their own. As the precursor lands, a ligand already lets go of much of its hold on the metal, so its binding includes that, and its first barriers aren't those of the whole molecule. Whether a search finds such a form is partly chance, and can make similar precursors' binding differ by over 2 eV. The precursor's carbon has no sink in the model's main runs, so any that stays shuts the face, and limits the growth by assumption. A lack of deposition by the precursor alone, or a window's upper end, is therefore no sign that it's stable. In the other limit, if its carbon can also become graphite with no barrier, which may be too easy, the precursor alone first goes on depositing at 275 °C in rev-vdW-DF2. Only bare C atoms and chains become graphite, so any other fragments can jam the face, and delay that by over 100 K. Growth counts as self-limited at 150 °C in RPBE, though it's unlimited at a lower temperature. Only thresholds tell the two apart, so it may still rise in step with the dose. ", "rev-vdW-DF2": 200.0, "r²SCAN+rVV10": 175.0, "optB88-vdW": 175.0, "RPBE": 0.0}, {"member": "HCOOH", "note": "With shared crowding, 100 K. The precursor's own deposition leaves 0 K of rev-vdW-DF2's window if its carbon can also become graphite with no barrier. At 400 °C rev-vdW-DF2 favours solid C after Rh(EtCp)(chd), by 0.69 eV an atom. The model keeps such atoms on top, for another dose to remove, so a real film may be less pure, or that solid. At 450 to 650 °C in RPBE the deposit rises in step with the precursor's dose, though the precursor alone deposits almost nothing. That run has only the shared steps, and may crowd the precursor's own O, N or Si differently, so either result may be false. In the model all sites are alike, and each fragment and top has the best place that was found, so on this face every site can act as the step's edge, and the terraces have no paths of their own. As the precursor lands, a ligand already lets go of much of its hold on the metal, so its binding includes that, and its first barriers aren't those of the whole molecule. Whether a search finds such a form is partly chance, and can make similar precursors' binding differ by over 2 eV. The precursor's carbon has no sink in the model's main runs, so any that stays shuts the face, and limits the growth by assumption. A lack of deposition by the precursor alone, or a window's upper end, is therefore no sign that it's stable. In the other limit, if its carbon can also become graphite with no barrier, which may be too easy, the precursor alone first goes on depositing at 275 °C in rev-vdW-DF2. Only bare C atoms and chains become graphite, so any other fragments can jam the face, and delay that by over 100 K. Growth counts as self-limited at 175 °C in RPBE, though it's unlimited at a lower temperature. Only thresholds tell the two apart, so it may still rise in step with the dose. At 275 °C in RPBE the cycles don't settle, but swing, and their mean is given. Such swings need the model's uniform layer, and may not be real.", "rev-vdW-DF2": 50.0, "r²SCAN+rVV10": 25.0, "optB88-vdW": 75.0, "RPBE": 0.0}, {"member": "N2H4", "note": "With shared crowding, 0 K. The precursor's own deposition leaves 0 K of rev-vdW-DF2's window if its carbon can also become graphite with no barrier. At 375 °C rev-vdW-DF2 favours solid C after Rh(EtCp)(chd), by 0.70 eV an atom. The model keeps such atoms on top, for another dose to remove, so a real film may be less pure, or that solid. At 450 to 650 °C in RPBE the deposit rises in step with the precursor's dose, though the precursor alone deposits almost nothing. That run has only the shared steps, and may crowd the precursor's own O, N or Si differently, so either result may be false. In the model all sites are alike, and each fragment and top has the best place that was found, so on this face every site can act as the step's edge, and the terraces have no paths of their own. As the precursor lands, a ligand already lets go of much of its hold on the metal, so its binding includes that, and its first barriers aren't those of the whole molecule. Whether a search finds such a form is partly chance, and can make similar precursors' binding differ by over 2 eV. The precursor's carbon has no sink in the model's main runs, so any that stays shuts the face, and limits the growth by assumption. A lack of deposition by the precursor alone, or a window's upper end, is therefore no sign that it's stable. In the other limit, if its carbon can also become graphite with no barrier, which may be too easy, the precursor alone first goes on depositing at 275 °C in rev-vdW-DF2. Only bare C atoms and chains become graphite, so any other fragments can jam the face, and delay that by over 100 K. Growth counts as self-limited at 175 °C in RPBE, though it's unlimited at a lower temperature. Only thresholds tell the two apart, so it may still rise in step with the dose. ", "rev-vdW-DF2": 75.0, "r²SCAN+rVV10": 50.0, "optB88-vdW": 75.0, "RPBE": 0.0}, {"member": "NH3", "note": "With shared crowding, 0 K. The precursor's own deposition leaves 0 K of rev-vdW-DF2's window if its carbon can also become graphite with no barrier. At 400 °C rev-vdW-DF2 favours solid C after Rh(EtCp)(chd), by 0.70 eV an atom. The model keeps such atoms on top, for another dose to remove, so a real film may be less pure, or that solid. At 450 to 650 °C in RPBE the deposit rises in step with the precursor's dose, though the precursor alone deposits almost nothing. That run has only the shared steps, and may crowd the precursor's own O, N or Si differently, so either result may be false. In the model all sites are alike, and each fragment and top has the best place that was found, so on this face every site can act as the step's edge, and the terraces have no paths of their own. As the precursor lands, a ligand already lets go of much of its hold on the metal, so its binding includes that, and its first barriers aren't those of the whole molecule. Whether a search finds such a form is partly chance, and can make similar precursors' binding differ by over 2 eV. The precursor's carbon has no sink in the model's main runs, so any that stays shuts the face, and limits the growth by assumption. A lack of deposition by the precursor alone, or a window's upper end, is therefore no sign that it's stable. In the other limit, if its carbon can also become graphite with no barrier, which may be too easy, the precursor alone first goes on depositing at 275 °C in rev-vdW-DF2. Only bare C atoms and chains become graphite, so any other fragments can jam the face, and delay that by over 100 K. Growth counts as self-limited at 175 °C in RPBE, though it's unlimited at a lower temperature. Only thresholds tell the two apart, so it may still rise in step with the dose. At 300 °C in rev-vdW-DF2; 375 °C in r²SCAN+rVV10 the cycles don't settle, but swing, and their mean is given. Such swings need the model's uniform layer, and may not be real.", "rev-vdW-DF2": 50.0, "r²SCAN+rVV10": 0.0, "optB88-vdW": 50.0, "RPBE": 0.0}, {"member": "O2", "note": "With shared crowding, 50 K. The precursor's own deposition leaves 125 K of rev-vdW-DF2's window if its carbon can also become graphite with no barrier. At 275 °C rev-vdW-DF2 favours solid C after Rh(EtCp)(chd), by 0.60 eV an atom; and RhO2 after O2, by 0.46 eV an atom. The model keeps such atoms on top, for another dose to remove, so a real film may be less pure, or that solid. At 100 to 175 °C in RPBE the deposit rises in step with the precursor's dose, though the precursor alone deposits almost nothing. That run has only the shared steps, and may crowd the precursor's own O, N or Si differently, so either result may be false. In the model all sites are alike, and each fragment and top has the best place that was found, so on this face every site can act as the step's edge, and the terraces have no paths of their own. As the precursor lands, a ligand already lets go of much of its hold on the metal, so its binding includes that, and its first barriers aren't those of the whole molecule. Whether a search finds such a form is partly chance, and can make similar precursors' binding differ by over 2 eV. The precursor's carbon has no sink in the model's main runs, so any that stays shuts the face, and limits the growth by assumption. A lack of deposition by the precursor alone, or a window's upper end, is therefore no sign that it's stable. In the other limit, if its carbon can also become graphite with no barrier, which may be too easy, the precursor alone first goes on depositing at 275 °C in rev-vdW-DF2. Only bare C atoms and chains become graphite, so any other fragments can jam the face, and delay that by over 100 K. RhO2 leaves as fast as its vapour pressure in the model allows at 350 to 425 °C in RPBE. That rate is an upper bound, and the pressure can be several powers of ten off, so any etching, onset or end of growth there is unsure. At 150 °C in rev-vdW-DF2 the cycles don't settle, but swing, and their mean is given. Such swings need the model's uniform layer, and may not be real. In rev-vdW-DF2 at 50 to 75, 150 and 325 to 650 °C the cycles leave over 1.5 units of adsorbed oxide on each nm². It's crowded by its footprint, a rough rule on which the growth can depend strongly. Near or below the simulated amounts of O*, DFT's layers rebuild the face or react, so their saturation is unsure, and a real face may go on reacting.", "rev-vdW-DF2": 275.0, "r²SCAN+rVV10": 225.0, "optB88-vdW": 250.0, "RPBE": 0.0}, {"member": "O2 and then H2", "note": "With shared crowding, 175 K. The precursor's own deposition leaves 125 K of rev-vdW-DF2's window if its carbon can also become graphite with no barrier. At 275 °C rev-vdW-DF2 favours solid C after Rh(EtCp)(chd), by 0.80 eV an atom; and RhO2 after O2, by 0.46 eV an atom. The model keeps such atoms on top, for another dose to remove, so a real film may be less pure, or that solid. At 100 to 175 °C in RPBE the deposit rises in step with the precursor's dose, though the precursor alone deposits almost nothing. That run has only the shared steps, and may crowd the precursor's own O, N or Si differently, so either result may be false. In the model all sites are alike, and each fragment and top has the best place that was found, so on this face every site can act as the step's edge, and the terraces have no paths of their own. As the precursor lands, a ligand already lets go of much of its hold on the metal, so its binding includes that, and its first barriers aren't those of the whole molecule. Whether a search finds such a form is partly chance, and can make similar precursors' binding differ by over 2 eV. The precursor's carbon has no sink in the model's main runs, so any that stays shuts the face, and limits the growth by assumption. A lack of deposition by the precursor alone, or a window's upper end, is therefore no sign that it's stable. In the other limit, if its carbon can also become graphite with no barrier, which may be too easy, the precursor alone first goes on depositing at 275 °C in rev-vdW-DF2. Only bare C atoms and chains become graphite, so any other fragments can jam the face, and delay that by over 100 K. RhO2 leaves as fast as its vapour pressure in the model allows at 350 to 425 °C in RPBE. That rate is an upper bound, and the pressure can be several powers of ten off, so any etching, onset or end of growth there is unsure. At 150 °C in rev-vdW-DF2; 175 °C in optB88-vdW; 50 °C in RPBE the cycles don't settle, but swing, and their mean is given. Such swings need the model's uniform layer, and may not be real. Up to 400 °C the film is etched as RhO2 in only some functionals (400 °C in RPBE), so that may be their error. At 400 °C that gas's vapour pressure is about 1e-16 Pa in rev-vdW-DF2, 1e-21 Pa in r²SCAN+rVV10, 1e-17 Pa in optB88-vdW and 1e-4 Pa in RPBE. Near or below the simulated amounts of O*, DFT's layers rebuild the face or react, so their saturation is unsure, and a real face may go on reacting.", "rev-vdW-DF2": 275.0, "r²SCAN+rVV10": 250.0, "optB88-vdW": 250.0, "RPBE": 0.0}, {"member": "O3", "note": "With shared crowding, 25 K. The precursor's own deposition leaves 125 K of rev-vdW-DF2's window if its carbon can also become graphite with no barrier. At 275 °C rev-vdW-DF2 favours solid C after Rh(EtCp)(chd), by 0.60 eV an atom; and RhO2 after O3, by 1.03 eV an atom. The model keeps such atoms on top, for another dose to remove, so a real film may be less pure, or that solid. At 125 to 175 °C in RPBE the deposit rises in step with the precursor's dose, though the precursor alone deposits almost nothing. That run has only the shared steps, and may crowd the precursor's own O, N or Si differently, so either result may be false. In the model all sites are alike, and each fragment and top has the best place that was found, so on this face every site can act as the step's edge, and the terraces have no paths of their own. As the precursor lands, a ligand already lets go of much of its hold on the metal, so its binding includes that, and its first barriers aren't those of the whole molecule. Whether a search finds such a form is partly chance, and can make similar precursors' binding differ by over 2 eV. The precursor's carbon has no sink in the model's main runs, so any that stays shuts the face, and limits the growth by assumption. A lack of deposition by the precursor alone, or a window's upper end, is therefore no sign that it's stable. In the other limit, if its carbon can also become graphite with no barrier, which may be too easy, the precursor alone first goes on depositing at 275 °C in rev-vdW-DF2. Only bare C atoms and chains become graphite, so any other fragments can jam the face, and delay that by over 100 K. RhO2 leaves as fast as its vapour pressure in the model allows at 375 to 650 °C in RPBE. That rate is an upper bound, and the pressure can be several powers of ten off, so any etching, onset or end of growth there is unsure. At 150 °C in rev-vdW-DF2; 175 °C in optB88-vdW the cycles don't settle, but swing, and their mean is given. Such swings need the model's uniform layer, and may not be real. Up to 400 °C the film is etched as RhO2 in only some functionals (400 °C in RPBE), so that may be their error. At 400 °C that gas's vapour pressure is about 1e-16 Pa in rev-vdW-DF2, 1e-21 Pa in r²SCAN+rVV10, 1e-17 Pa in optB88-vdW and 1e-4 Pa in RPBE. In rev-vdW-DF2 at 50 to 250 and 325 to 650 °C the cycles leave over 1.5 units of adsorbed oxide on each nm². It's crowded by its footprint, a rough rule on which the growth can depend strongly. Near or below the simulated amounts of O*, DFT's layers rebuild the face or react, so their saturation is unsure, and a real face may go on reacting.", "rev-vdW-DF2": 275.0, "r²SCAN+rVV10": 225.0, "optB88-vdW": 250.0, "RPBE": 0.0}, {"member": "O3 and then H2", "note": "With shared crowding, 125 K. The precursor's own deposition leaves 125 K of rev-vdW-DF2's window if its carbon can also become graphite with no barrier. At 275 °C rev-vdW-DF2 favours solid C after Rh(EtCp)(chd), by 0.80 eV an atom; and RhO2 after O3, by 1.03 eV an atom. The model keeps such atoms on top, for another dose to remove, so a real film may be less pure, or that solid. At 100 °C in RPBE the deposit rises in step with the precursor's dose, though the precursor alone deposits almost nothing. That run has only the shared steps, and may crowd the precursor's own O, N or Si differently, so either result may be false. In the model all sites are alike, and each fragment and top has the best place that was found, so on this face every site can act as the step's edge, and the terraces have no paths of their own. As the precursor lands, a ligand already lets go of much of its hold on the metal, so its binding includes that, and its first barriers aren't those of the whole molecule. Whether a search finds such a form is partly chance, and can make similar precursors' binding differ by over 2 eV. The precursor's carbon has no sink in the model's main runs, so any that stays shuts the face, and limits the growth by assumption. A lack of deposition by the precursor alone, or a window's upper end, is therefore no sign that it's stable. In the other limit, if its carbon can also become graphite with no barrier, which may be too easy, the precursor alone first goes on depositing at 275 °C in rev-vdW-DF2. Only bare C atoms and chains become graphite, so any other fragments can jam the face, and delay that by over 100 K. RhO2 leaves as fast as its vapour pressure in the model allows at 375 to 650 °C in RPBE. That rate is an upper bound, and the pressure can be several powers of ten off, so any etching, onset or end of growth there is unsure. Growth counts as self-limited at 150 to 175 °C in RPBE, though it's unlimited at a lower temperature. Only thresholds tell the two apart, so it may still rise in step with the dose. At 150 °C in rev-vdW-DF2; 175 °C in r²SCAN+rVV10; 175 °C in optB88-vdW the cycles don't settle, but swing, and their mean is given. Such swings need the model's uniform layer, and may not be real. Up to 400 °C the film is etched as RhO2 in only some functionals (400 °C in RPBE), so that may be their error. At 400 °C that gas's vapour pressure is about 1e-16 Pa in rev-vdW-DF2, 1e-21 Pa in r²SCAN+rVV10, 1e-17 Pa in optB88-vdW and 1e-4 Pa in RPBE. Near or below the simulated amounts of O*, DFT's layers rebuild the face or react, so their saturation is unsure, and a real face may go on reacting.", "rev-vdW-DF2": 275.0, "r²SCAN+rVV10": 250.0, "optB88-vdW": 250.0, "RPBE": 50.0}], "agreement": {"margin": 25.0, "all methods but RPBE": {"on_each_member's_sign": {"agree": 7, "disagree": 0, "too_close_to_tell": 3}, "on_each_pair's_order": {"agree": 32, "disagree": 0, "too_close_to_tell": 13}}, "all methods": {"on_each_member's_sign": {"agree": 2, "disagree": 0, "too_close_to_tell": 8}, "on_each_pair's_order": {"agree": 7, "disagree": 4, "too_close_to_tell": 34}}, "r²SCAN+rVV10 against rev-vdW-DF2": {"on_each_member's_sign": {"agree": 7, "disagree": 0, "too_close_to_tell": 3}, "on_each_pair's_order": {"agree": 33, "disagree": 0, "too_close_to_tell": 12}, "mean_difference": -27.5, "mean_absolute_difference_as_percent_of_the_mean_size": 17.5, "mean_absolute_difference_in_changes_between_members_as_percent_of_their_mean_size": 15.7}, "optB88-vdW against rev-vdW-DF2": {"on_each_member's_sign": {"agree": 9, "disagree": 0, "too_close_to_tell": 1}, "on_each_pair's_order": {"agree": 34, "disagree": 0, "too_close_to_tell": 11}, "mean_difference": -10.0, "mean_absolute_difference_as_percent_of_the_mean_size": 9.5, "mean_absolute_difference_in_changes_between_members_as_percent_of_their_mean_size": 14.5}, "RPBE against rev-vdW-DF2": {"on_each_member's_sign": {"agree": 2, "disagree": 0, "too_close_to_tell": 8}, "on_each_pair's_order": {"agree": 8, "disagree": 4, "too_close_to_tell": 33}, "mean_difference": -148.0, "mean_absolute_difference_as_percent_of_the_mean_size": 93.7, "mean_absolute_difference_in_changes_between_members_as_percent_of_their_mean_size": 99.1}}}]}